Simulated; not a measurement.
{"reaction": "Rh(EtCp)(chd) + CH3 → Rh(cyclo[C(CHCH3)CHCHCHCH])(chd) + CH4", "what": "Abstraction in the gas: CH3 takes H from C.", "abbreviations": {"EtCp": "ethylcyclopentadienyl, C7H9", "chd": "1,3-cyclohexadiene, C6H8"}, "about": "One reaction of two uncharged molecules in the gas. The first is a precursor for atomic layer or chemical vapour deposition, a fragment of one or the product of its earlier exchanges, and the other a co-reactant, etchant, by-product or radical that it may meet. Such reactions run where doses overlap, and are only analogues of those on a surface. The reaction was listed by rule, so the same pair may react faster in another way, and its molecules may never have been made. Each is taken as a monomer, though some, such as BH3 and many of Al's, dimerise. Formulas show which atoms are joined, and no multiple bonds.", "method": {"program": "PySCF 2.15.1, in Gaussian basis sets with density fitting. Elements beyond Kr have scalar-relativistic core potentials, and lighter ones no relativity.", "search": "The learned potential OrbMol-v2 searched each molecule's shapes, conformers and spins. It sought the path from random guesses with the bonds half made, and by drawing the free molecules together, and followed each saddle down on both sides. Isomers of one complex are taken to interconvert freely.", "structures": "The lowest few forms of each molecule and the lowest path's saddles were relaxed in ωB97X-D3(BJ), in def2-TZVP with def2-SVP on C and H. So were that path's intermediates, and the reactants' complex and the deepest one where the potential binds them by over 34 kJ/mol, in one whole spin. That functional also gave the harmonic vibrations (by finite differences), the dipoles, the Mayer bond orders and the Hirshfeld charges, whose free atoms are spherical, spin-restricted Hartree–Fock ones.", "energies": "Single points on those structures in def2-TZVPD, with no counterpoise correction. ωB97M-V is the main method, and each molecule has the spin that is lowest in it. Open shells are unrestricted, and so is a singlet saddle, pair's complex or molecule with a partly filled d shell, where ωB97X-D3(BJ) finds that lower. Those states were tested for stability only in that functional, from which the others start. The d⁰ molecules of Cr, Ru and Os were tested too, unless a doubt says otherwise, but are taken as open shells only where all four functionals prefer that by 8 kJ/mol or more, since exact exchange favours it. Other singlet molecules are restricted and untested. r²SCAN has no exact exchange, and usually puts barriers too low. Spin–orbit coupling is left out, but for the levels of free O, OH and halogen atoms, which are from separate first-order PBE0 runs in our DFT code.", "thermal_terms": "Ideal gases at 1 bar, of rigid rotors with unscaled harmonic vibrations, each in one conformer. The entropy of modes under about 100 cm⁻¹ is damped by Grimme's formula. All the methods share these terms.", "rates": "Transition-state theory from the free reactants over each saddle, with Eckart's tunnelling. That is in series with their meeting, as hard spheres 5 Å across, and with the products' parting, by detailed balance with such a meeting (or for a single product, with its falling apart at kT/h). They're forward rates, in the limit of high pressure, with any complex in a steady state. An error of 10 kJ/mol changes one eightfold at 300 °C. The shared entropies' error can be tenfold too, and isn't in the spread."}, "known_errors": ["Against measurements on small molecules, ωB97M-V missed three of our five marks. Its reaction enthalpies are off by 7 kJ/mol on average (8%) in 27 cases with no transition metal, which passed, and by 20 (24%) in 14 with one, which missed. Its 16 rates of abstraction are off threefold on average, which passed. Its 12 other rates are off twentyfold, and their changes between like cases by 106%, which missed. The worst are its only two of transition metals: Ti(NMe2)4 with NH3 is ten million times too slow, for no known reason, and Fe(CO)4 with H2, which changes spin, 20,000 times too fast. Its 20 activation energies are off by 7 kJ/mol (42%), which missed. In that order CCSD(T), which lacks that Ti case, is off by 6%, 16%, elevenfold, eightfold and 21%. Four more cases have no calculated rate. Nearly all the rates are of silanes and germanes, and none is of Mo, W, Ru, Rh or Ir, nor of an exchange between centres, a silylation, an addition to an oxo or a transfer of O.", "In 47 random cases with a rate, most of them small, a separate search from other random starts gave one over ten times higher in 1 (2%), by 300,000 times, and over ten times lower in 2.", "DFT refines only the potential's lowest saddle for a stage, unless that fails. "], "molecules": {"Rh(EtCp)(chd)": {"spin": "singlet", "reacting_bonds": ["C–H 1.10 Å, order 0.94"], "charges_e": ["Rh +0.33", "C -0.07"], "dipole_D": 0.2, "symmetry_number": 1}, "CH3": {"spin": "doublet", "dipole_D": 0.0, "symmetry_number": 6}, "Rh(cyclo[C(CHCH3)CHCHCHCH])(chd)": {"spin": "doublet", "charges_e": ["Rh +0.33"], "dipole_D": 0.45, "symmetry_number": 1}, "CH4": {"spin": "singlet", "reacting_bonds": ["C–H 1.10 Å, order 1.00"], "dipole_D": 0.0, "symmetry_number": 12}}, "reaction_enthalpy_at_298_K_kJ_mol": {"ωB97M-V": -65.0, "PW6B95-D3(BJ)": -77.4, "PBE0-D3(BJ)": -71.7, "r²SCAN-D4": -74.2, "range": "12.4 kJ/mol, 17% of their mean size", "signs": "agree"}, "of_which_zero_point_kJ_mol": 1.4, "reaction_entropy_at_298_K_J_mol_K": 10.8, "ωB97M-V_reaction_free_energy_at_1_bar_kJ_mol": {"100 °C": -68.8, "200 °C": -69.5, "300 °C": -70.0, "400 °C": -70.5}, "paths": [{"whole_spin": "doublet", "tries": 224, "path": "The lowest found. A lower one may exist.", "stages": [{"saddle_between": "the reactants' complex and the products' complex, by descents on the potential, whose saddle is like this one", "imaginary_mode_cm-1": "1623i", "enthalpy_over_the_free_reactants_at_298_K_kJ_mol": {"ωB97M-V": 37.1, "PW6B95-D3(BJ)": 25.2, "PBE0-D3(BJ)": 20.2, "r²SCAN-D4": 17.7, "range": "19.4 kJ/mol, 77% of their mean size", "signs": "agree"}, "of_which_zero_point_kJ_mol": -3.6, "entropy_at_298_K_J_mol_K": -134.7, "parting": ["C–H 1.28 Å, order 0.55"], "forming": ["C–H 1.43 Å, order 0.48"], "charge_on_the_first_reactants_atoms_e": 0.02, "spin_on_them": 0.46, "structure_Å": "Rh 0.00 0.00 0.00; C -0.03 1.88 3.68; H 0.10 1.13 4.48; H -1.00 1.69 3.19; H -0.07 2.87 4.15; C 1.10 1.81 2.67; H 2.07 2.11 3.09; H 0.88 2.76 1.84; C 1.21 0.55 1.88; C 0.42 -0.64 2.06; H -0.35 -0.78 2.81; C 0.89 -1.65 1.15; H 0.55 -2.68 1.08; C 1.91 -1.04 0.35; H 2.46 -1.53 -0.45; C 2.10 0.30 0.80; H 2.83 1.01 0.41; C -1.60 1.21 -0.56; H -1.84 2.13 0.00; C -0.63 1.19 -1.60; H -0.07 2.09 -1.89; C -0.32 -0.12 -2.08; H 0.56 -0.21 -2.72; C -1.43 -1.12 -2.39; H -0.99 -2.12 -2.47; H -1.88 -0.89 -3.37; C -2.49 -1.09 -1.27; H -3.49 -0.82 -1.67; H -2.60 -2.08 -0.81; C -2.09 -0.09 -0.20; H -2.68 -0.14 0.73; C 0.57 3.82 0.93; H 0.80 3.37 -0.04; H -0.49 4.02 1.10; H 1.24 4.64 1.22"}], "lowest_complexes_found": [{"what": "the reactants' complex", "enthalpy_over_the_free_reactants_at_298_K_kJ_mol": {"ωB97M-V": -5.2, "PW6B95-D3(BJ)": -6.8, "PBE0-D3(BJ)": -5.7, "r²SCAN-D4": -5.4, "range": "1.6 kJ/mol, of values near zero", "signs": "agree"}, "entropy_at_298_K_J_mol_K": -107.9, "parting": ["C–H 1.10 Å, order 0.93"], "forming": ["C–H 2.91 Å, order 0.00"], "charge_on_the_first_reactants_atoms_e": 0.0, "spin_on_them": 0.03}]}], "rates": {"°C": [100, 200, 300, 400], "log10_rate_constant_cm3_per_molecule_and_s": {"ωB97M-V": [-17.9, -17.0, -16.3, -15.8], "PW6B95-D3(BJ)": [-16.3, -15.7, -15.3, -14.9], "PBE0-D3(BJ)": [-15.7, -15.2, -14.8, -14.5], "r²SCAN-D4": [-15.3, -14.9, -14.6, -14.3], "range": [2.6, 2.1, 1.7, 1.5]}, "ωB97M-V_log10_chance_per_collision": [-8.7, -7.8, -7.2, -6.7], "ωB97M-V_limited_at_300_°C_by": "a saddle", "ωB97M-V_tunnelling_factor_at_the_highest_saddle": [6.7, 3.1, 2.1, 1.7]}, "run_times": ["search over shapes, conformers and spins, with the learned potential OrbMol-v2, 2 runs (30 to 31 atoms): 297 to 333 s each on 16 vCPUs (AMD EPYC).", "ωB97X-D3(BJ) relaxations and vibrations, and single points in four functionals, in PySCF, 2 runs (30 to 31 atoms): 4,658 to 5,455 s each on 16 vCPUs (AMD EPYC).", "search over shapes, conformers and spins, with the learned potential OrbMol-v2, 2 runs (4 to 5 atoms): 9 to 13 s each on 4 vCPUs (AMD EPYC, Intel Xeon).", "ωB97X-D3(BJ) relaxations and vibrations, and single points in four functionals, in PySCF, 2 runs (4 to 5 atoms): 15 to 17 s each on 4 vCPUs (AMD EPYC).", "search for a reaction's path, with the learned potential OrbMol-v2, 2 runs (35 atoms): 2,287 to 2,438 s each on 16 vCPUs (AMD EPYC).", "ωB97X-D3(BJ) saddle search and vibrations, and single points in four functionals, in PySCF (35 atoms): 8,520 s on 16 vCPUs (Intel Xeon).", "ωB97X-D3(BJ) relaxation of a complex, its vibrations, and single points in four functionals, in PySCF (35 atoms): 6,414 s on 16 vCPUs (AMD EPYC)."]}